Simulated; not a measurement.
{"reaction": "Ti(CH3)Cl3 + SiH2Cl2 → TiH(CH3)Cl2 + SiHCl3", "what": "Exchange of ligands in the gas: Cl on Ti changes places with H on the Si of SiH2Cl2.", "about": "One reaction of two uncharged molecules in the gas. The first is a precursor for atomic layer or chemical vapour deposition, a fragment of one or the product of its earlier exchanges, and the other a co-reactant, etchant, by-product or radical that it may meet. Such reactions run where doses overlap, and are only analogues of those on a surface. The reaction was listed by rule, so the same pair may react faster in another way, and its molecules may never have been made. Each is taken as a monomer, though some, such as BH3 and many of Al's, dimerise. Formulas show which atoms are joined, and no multiple bonds.", "method": {"program": "PySCF 2.15.1, in Gaussian basis sets with density fitting. Elements beyond Kr have scalar-relativistic core potentials, and lighter ones no relativity.", "search": "The learned potential OrbMol-v2 searched each molecule's shapes, conformers and spins. It sought the path from random guesses with the bonds half made, and by drawing the free molecules together, and followed each saddle down on both sides. Isomers of one complex are taken to interconvert freely.", "structures": "The lowest few forms of each molecule and the lowest path's saddles were relaxed in ωB97X-D3(BJ), in def2-TZVP with def2-SVP on C and H. So were that path's intermediates, and the reactants' complex and the deepest one where the potential binds them by over 34 kJ/mol, in one whole spin. That functional also gave the harmonic vibrations (by finite differences), the dipoles, the Mayer bond orders and the Hirshfeld charges, whose free atoms are spherical, spin-restricted Hartree–Fock ones.", "energies": "Single points on those structures in def2-TZVPD, with no counterpoise correction. ωB97M-V is the main method, and each molecule has the spin that is lowest in it. Open shells are unrestricted, and so is a singlet saddle, pair's complex or molecule with a partly filled d shell, where ωB97X-D3(BJ) finds that lower. Those states were tested for stability only in that functional, from which the others start. The d⁰ molecules of Cr, Ru and Os were tested too, unless a doubt says otherwise, but are taken as open shells only where all four functionals prefer that by 8 kJ/mol or more, since exact exchange favours it. Other singlet molecules are restricted and untested. r²SCAN has no exact exchange, and usually puts barriers too low. Spin–orbit coupling is left out, but for the levels of free O, OH and halogen atoms, which are from separate first-order PBE0 runs in our DFT code.", "CCSD(T)": "On restricted Hartree–Fock orbitals with a frozen core, in def2-TZVPP, plus MP2's change on going to def2-QZVPP. It isn't extrapolated to a complete basis. Transition metals' outer s and p shells, and the d shells of Ga to Br and In to I, are correlated in these valence bases with no counterpoise correction, which overbinds their saddles and complexes (by up to 26 kJ/mol, or 39%, in a few tests in MP2).", "thermal_terms": "Ideal gases at 1 bar, of rigid rotors with unscaled harmonic vibrations, each in one conformer. The entropy of modes under about 100 cm⁻¹ is damped by Grimme's formula. All the methods share these terms.", "rates": "Transition-state theory from the free reactants over each saddle, with Eckart's tunnelling. That is in series with their meeting, as hard spheres 5 Å across, and with the products' parting, by detailed balance with such a meeting (or for a single product, with its falling apart at kT/h). They're forward rates, in the limit of high pressure, with any complex in a steady state. An error of 10 kJ/mol changes one eightfold at 300 °C. The shared entropies' error can be tenfold too, and isn't in the spread."}, "known_errors": ["Against measurements on small molecules, ωB97M-V missed three of our five marks. Its reaction enthalpies are off by 7 kJ/mol on average (8%) in 27 cases with no transition metal, which passed, and by 20 (24%) in 14 with one, which missed. Its 16 rates of abstraction are off threefold on average, which passed. Its 12 other rates are off twentyfold, and their changes between like cases by 106%, which missed. The worst are its only two of transition metals: Ti(NMe2)4 with NH3 is ten million times too slow, for no known reason, and Fe(CO)4 with H2, which changes spin, 20,000 times too fast. Its 20 activation energies are off by 7 kJ/mol (42%), which missed. In that order CCSD(T), which lacks that Ti case, is off by 6%, 16%, elevenfold, eightfold and 21%. Four more cases have no calculated rate. Nearly all the rates are of silanes and germanes, and none is of Mo, W, Ru, Rh or Ir, nor of an exchange between centres, a silylation, an addition to an oxo or a transfer of O.", "In 47 random cases with a rate, most of them small, a separate search from other random starts gave one over ten times higher in 1 (2%), by 300,000 times, and over ten times lower in 2.", "DFT refines only the potential's lowest saddle for a stage, unless that fails. "], "molecules": {"Ti(CH3)Cl3": {"spin": "singlet", "reacting_bonds": ["Ti–Cl 2.17 Å, order 1.15"], "dipole_D": 1.74, "symmetry_number": 3}, "SiH2Cl2": {"spin": "singlet", "reacting_bonds": ["Si–H 1.47 Å, order 0.94"], "charges_e": ["Si +0.35"], "dipole_D": 1.23, "symmetry_number": 2}, "TiH(CH3)Cl2": {"spin": "singlet", "reacting_bonds": ["Ti–H 1.68 Å, order 0.97"], "dipole_D": 1.76, "symmetry_number": 1}, "SiHCl3": {"spin": "singlet", "reacting_bonds": ["Si–Cl 2.03 Å, order 1.22"], "charges_e": ["Si +0.35"], "dipole_D": 0.83, "symmetry_number": 3}}, "reaction_enthalpy_at_298_K_kJ_mol": {"ωB97M-V": 88.0, "PW6B95-D3(BJ)": 99.0, "PBE0-D3(BJ)": 99.0, "r²SCAN-D4": 106.3, "CCSD(T)": 103.4, "range": "18.3 kJ/mol, 18% of their mean size", "signs": "agree"}, "of_which_zero_point_kJ_mol": -6.3, "reaction_entropy_at_298_K_J_mol_K": 12.7, "ωB97M-V_reaction_free_energy_at_1_bar_kJ_mol": {"100 °C": 83.3, "200 °C": 82.0, "300 °C": 80.6, "400 °C": 79.2}, "paths": [{"whole_spin": "singlet", "tries": 192, "path": "The lowest found. A lower one may exist.", "stages": [{"saddle_between": "the reactants' complex and the products' complex, by descents in DFT", "imaginary_mode_cm-1": "136i", "enthalpy_over_the_free_reactants_at_298_K_kJ_mol": {"ωB97M-V": 108.4, "PW6B95-D3(BJ)": 106.1, "PBE0-D3(BJ)": 105.3, "r²SCAN-D4": 115.6, "CCSD(T)": 118.7, "range": "13.4 kJ/mol, 12% of their mean size", "signs": "agree"}, "of_which_zero_point_kJ_mol": 1.3, "entropy_at_298_K_J_mol_K": -168.9, "parting": ["Ti–Cl 2.61 Å, order 0.37", "Si–H 2.12 Å, order 0.17"], "forming": ["Ti–H 1.69 Å, order 0.79", "Si–Cl 2.10 Å, order 0.97"], "other_bonds_between_the_two": ["Ti–Si 3.29 Å, order 0.13"], "charge_on_the_first_reactants_atoms_e": -0.03, "structure_Å": "Ti 0.00 0.00 0.00; C 0.00 0.33 -2.00; H -0.92 0.84 -2.33; H 0.12 -0.62 -2.54; H 0.88 0.98 -2.18; Cl -0.83 2.47 0.17; Cl -1.97 -0.68 0.70; Cl 1.40 -1.66 0.13; Cl 0.02 1.28 3.28; Si 0.38 2.69 1.87; H -0.17 3.93 2.42; H 1.09 0.94 0.90; Cl 2.32 3.13 1.46"}]}], "rates": {"°C": [100, 200, 300, 400], "log10_rate_constant_cm3_per_molecule_and_s": {"ωB97M-V": [-30.5, -27.2, -25.1, -23.5], "PW6B95-D3(BJ)": [-30.2, -27.0, -24.9, -23.4], "PBE0-D3(BJ)": [-30.1, -26.9, -24.8, -23.3], "r²SCAN-D4": [-31.5, -28.0, -25.7, -24.1], "CCSD(T)": [-32.0, -28.4, -26.0, -24.3], "range": [1.9, 1.5, 1.2, 1.0]}, "ωB97M-V_log10_chance_per_collision": [-21.0, -17.7, -15.6, -14.1], "ωB97M-V_limited_at_300_°C_by": "a saddle", "ωB97M-V_tunnelling_factor_at_the_highest_saddle": [1.0, 1.0, 1.0, 1.0]}, "run_times": ["search over shapes, conformers and spins, with the learned potential OrbMol-v2, 4 runs (5 to 8 atoms): 13 to 20 s each on 4 vCPUs (AMD EPYC, Intel Xeon).", "ωB97X-D3(BJ) relaxations and vibrations, and single points in four functionals, in PySCF, 3 runs (5 to 8 atoms): 83 to 237 s each on 8 vCPUs (AMD EPYC, Intel Xeon).", "ωB97X-D3(BJ) relaxations and vibrations, and single points in four functionals, in PySCF (5 atoms): 66 s on 4 vCPUs (AMD EPYC).", "search for a reaction's path, with the learned potential OrbMol-v2, 2 runs (13 atoms): 303 to 404 s each on 16 vCPUs (AMD EPYC).", "ωB97X-D3(BJ) saddle search and vibrations, and single points in four functionals, in PySCF (13 atoms): 2,413 s on 16 vCPUs (AMD EPYC).", "CCSD(T) in a triple-zeta basis, and MP2 in that and a quadruple-zeta one, in PySCF (13 atoms): 2,336 s on 32 vCPUs (AMD EPYC).", "CCSD(T) in a triple-zeta basis, and MP2 in that and a quadruple-zeta one, in PySCF, 2 runs (8 atoms): 234 to 796 s each on 8 vCPUs (AMD EPYC).", "CCSD(T) in a triple-zeta basis, and MP2 in that and a quadruple-zeta one, in PySCF, 2 runs (5 atoms): 63 to 143 s each on 4 vCPUs (AMD EPYC)."]}